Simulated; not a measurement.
{"property": "segregation of a dopant, solute or vacancy to a planar fault", "host": "Mo", "host_structure": "bcc", "fault": "top of the slip by 1/2[1 -1 1] on (1 1 0)", "guest": "W on a site of Mo", "series": ["Guests on sites of Mo at the top of the slip by 1/2[1 -1 1] on (1 1 0) in bcc Mo"], "definition": "A segregation energy is that of the cell with the guest at a site, less that with it at the reference, 10.1 Å from the fault's middle. A negative one means that the fault binds the guest. The crystal has slipped by 0.50 of the vector, where its energy is highest, so a negative one lowers the barrier to slip.", "method": "r²SCAN, with plane waves and PAW, in a fixed periodic cell of 120 sites, in which the faults lie 22 Å apart and the guest 8.9 Å from its images. The learned potential PET-MAD, which knows no charge, relaxed 15 starts, with the guest or its neighbours pushed off each site. r²SCAN relaxed every atom, from each ideal site, keeping each start's symmetry, with each atomic plane's centre held sideways. The plane waves faded out smoothly about a cutoff of 450 eV, with Gaussian smearing of 0.2 eV, and energies are taken to zero width. It was relaxed on 4×3×1 k-points, and its energy is on 7×6×2 (generalised). The DFT code's search for lower electronic states ran on each final structure, on the coarser mesh, and included magnetic ones. PBEsol and RPBE repeated the main sites as single points on r²SCAN's structures, at 330 and 330 eV. The structures were scaled by 0.993 for PBEsol and 1.008 for RPBE, which brings the pure host to that functional's own volume. There is no spin–orbit coupling, and no vibration or temperature. Neighbours are listed out to 3.33 Å, or to 1.22 times the nearest one's distance if that is more.", "known_errors": "These segregation energies haven't been checked against measurements. Wider or longer cells, or denser k-meshes, moved the energies of ten substitutional solutes in nonmagnetic elemental metals by 0.005 eV (5%) on average, and at most by 0.02. Larger cells weren't tried in compounds. A search with three times the starts and no symmetry changed one of 13 cases drawn at random, none of them an interstitial, by over 0.01 eV. That was Ni in TiN, by 0.06, which can leave its site in several directions. A metal's expansion is an estimate, corrected by the finer mesh's stress and a guessed stiffness, and can differ by 0.05 Å from its relaxed structure's.", "segregation_energy_on_the_site_nearest_the_fault's_middle_eV": {"r2SCAN": 0.055, "PBEsol": 0.044, "RPBE": 0.047}, "agreement": "The methods agree on the sign. They span 0.011, or 23% of their mean size.", "lowest_site_near_the_fault": {"height_ang": -5.66, "segregation_energy_eV": {"r2SCAN": 0.003, "PBEsol": 0.003, "RPBE": 0.003}}, "sites": [{"height_ang": -1.21, "segregation_energy_eV": {"r2SCAN": 0.055, "PBEsol": 0.044, "RPBE": 0.047}, "r2SCAN": {"without_the_guest": {"neighbours_ang": "2 Mo at 2.723, 4 Mo at 2.729, 2 Mo at 2.787, 2 Mo at 3.145, 2 Mo at 3.151", "bader_charge_e": -0.01}, "neighbours_ang": "6 Mo at 2.728, 2 Mo at 2.784, 4 Mo at 3.146", "move_off_the_site_ang": 0.0, "bader_charge_e": -0.16, "segregation_on_the_coarser_mesh_eV": 0.053}}, {"height_ang": -3.44, "segregation_energy_eV": {"r2SCAN": 0.029, "PBEsol": 0.026, "RPBE": 0.026}, "r2SCAN": {"without_the_guest": {"neighbours_ang": "4 Mo at 2.723, 4 Mo at 2.729, 4 Mo at 3.146, 2 Mo at 3.151", "bader_charge_e": 0.0}, "neighbours_ang": "4 Mo at 2.726, 4 Mo at 2.731, 4 Mo at 3.144, 2 Mo at 3.149", "move_off_the_site_ang": 0.0, "bader_charge_e": -0.17, "segregation_on_the_coarser_mesh_eV": 0.026}}, {"height_ang": -5.66, "segregation_energy_eV": {"r2SCAN": 0.003, "PBEsol": 0.003, "RPBE": 0.003}, "r2SCAN": {"without_the_guest": {"neighbours_ang": "2 Mo at 2.723, 6 Mo at 2.729, 2 Mo at 3.146, 4 Mo at 3.152", "bader_charge_e": 0.0}, "neighbours_ang": "2 Mo at 2.726, 6 Mo at 2.731, 3 Mo at 3.147, 3 Mo at 3.151", "move_off_the_site_ang": 0.0, "bader_charge_e": -0.18, "segregation_on_the_coarser_mesh_eV": 0.001}}, {"height_ang": -7.89, "segregation_energy_eV": {"r2SCAN": -0.003}, "r2SCAN": {"without_the_guest": {"neighbours_ang": "8 Mo at 2.729, 6 Mo at 3.151", "bader_charge_e": 0.0}, "neighbours_ang": "8 Mo at 2.731, 6 Mo at 3.150", "move_off_the_site_ang": 0.0, "bader_charge_e": -0.18, "segregation_on_the_coarser_mesh_eV": -0.003}}, {"height_ang": -10.11, "role": "the reference", "stands_at_eV": 0.0, "r2SCAN": {"without_the_guest": {"neighbours_ang": "8 Mo at 2.729, 6 Mo at 3.151", "bader_charge_e": 0.0}, "neighbours_ang": "8 Mo at 2.731, 6 Mo at 3.149", "move_off_the_site_ang": 0.0, "bader_charge_e": -0.18}}], "change_in_the_fault's_energy_for_each_percent_of_those_sites_mJ_per_m2": {"about": "It's an estimate for dilute guests spread at random, with no segregation. One part sums the energies on the 6 atomic planes of Mo nearest the fault, and is uncertain by about 0.7, from the reference alone. The other is from the fault's own stress, as each per cent changes the lattice by +0.006%, taken as alike along all axes.", "r2SCAN": 4.1, "its_parts": {"from_the_sites": 4.0, "from_the_lattice": 0.1}}, "relaxation_volume_at_the_reference_from_the_cell's_pressure_r2SCAN_ang3": 0.3, "clean_fault_r2SCAN": {"energy_mJ_per_m2": 1555, "expansion_along_the_normal_ang": 0.18, "volume_for_each_site_ang3": 15.77}, "perfect_crystal_r2SCAN": {"space_group": "Im-3m (229)", "unstrained_cell_to_which_the_indices_refer": {"a_ang": 3.151, "b_ang": 3.151, "c_ang": 3.151, "alpha": 90.0, "beta": 90.0, "gamma": 90.0}, "bulk_modulus_at_fixed_shape_and_sites_GPa": 272}, "structures_r2SCAN": {"about": "The atoms are those nearest the guest, in Å from it, with z along the fault's normal.", "cell_ang": [[7.277, -5.145, 0.0], [1.819, 10.291, 0.0], [0.455, -1.286, 22.457]], "at_a_height_of_-1.21_ang": ["W 0.000 0.000 0.000", "Mo 0.909 1.288 -2.224", "Mo -0.910 -1.288 -2.224", "Mo 2.728 0.000 -0.003", "Mo 0.911 -2.573 0.000", "Mo -2.729 0.000 -0.003", "Mo -0.913 2.573 0.001", "Mo 1.362 -0.003 2.428", "Mo -1.363 0.004 2.428", "Mo 1.819 -1.286 -2.221", "Mo -1.820 1.286 -2.221", "Mo 1.816 2.570 0.001", "Mo -1.817 -2.570 0.001", "Mo 0.453 2.572 2.430", "Mo -0.454 -2.572 2.430", "Mo 2.275 -2.577 2.432", "Mo -2.276 2.577 2.432", "Mo -0.001 0.000 -4.445", "Mo 3.639 1.287 -2.223", "Mo -0.001 3.860 -2.222", "Mo 0.000 -3.860 -2.222", "Mo -3.640 -1.287 -2.222", "Mo 3.637 -2.573 0.001", "Mo 4.092 0.000 2.429", "Mo 3.182 2.572 2.431", "Mo -3.183 -2.572 2.431", "Mo 0.454 -1.287 4.652", "Mo -0.455 1.287 4.652"], "at_the_reference": ["W 0.000 0.000 0.000", "Mo -0.910 -1.287 2.229", "Mo 0.910 1.287 2.229", "Mo -2.730 0.000 0.000", "Mo -0.910 2.575 0.000", "Mo 2.731 0.000 0.000", "Mo 0.910 1.287 -2.230", "Mo 0.910 -2.575 0.000", "Mo -0.910 -1.287 -2.230", "Mo -1.818 1.286 2.227", "Mo 1.818 -1.286 2.227", "Mo 1.818 2.571 0.000", "Mo -1.819 1.286 -2.228", "Mo -1.818 -2.572 0.000", "Mo 1.819 -1.286 -2.228", "Mo 3.638 -2.573 0.000", "Mo 3.639 1.287 2.229", "Mo 0.000 3.860 2.229", "Mo 0.000 -3.860 2.228", "Mo -3.639 -1.287 2.229", "Mo 0.000 0.000 -4.458", "Mo 0.000 3.860 -2.230", "Mo 3.639 1.287 -2.230", "Mo -3.639 -1.287 -2.230", "Mo 0.000 -3.860 -2.230", "Mo 0.000 0.000 4.459"]}, "run_times": ["r²SCAN relaxation of the perfect crystal, in the DFT code (1 atoms): 13 s on 8 vCPUs (AMD EPYC).", "r²SCAN single points of the perfect crystal, in the DFT code (10 atoms): 82 s on 8 vCPUs (AMD EPYC).", "r²SCAN relaxations and single points along a slip, in the DFT code (10 atoms): 1,217 s on 16 vCPUs (AMD EPYC).", "a search of a guest's sites and forms on the learned potential PET-MAD (120 atoms): 29 s on 16 vCPUs (AMD EPYC).", "r²SCAN runs of the wide cell without a guest, in the DFT code, 2 runs (120 atoms): 277 to 1,211 s each on 16 vCPUs (AMD EPYC).", "r²SCAN relaxation and single point of a guest at one site, in the DFT code, 5 runs (120 atoms): 1,838 to 2,314 s each on 16 vCPUs (AMD EPYC, Intel Xeon).", "PBEsol search for the perfect crystal's volume, in the DFT code (1 atoms): 5 s on 8 vCPUs (AMD EPYC).", "PBEsol single points on r²SCAN's structures, in the DFT code, 4 runs (120 atoms): 567 to 743 s each on 16 vCPUs (AMD EPYC, Intel Xeon).", "RPBE search for the perfect crystal's volume, in the DFT code (1 atoms): 6 s on 8 vCPUs (AMD EPYC).", "RPBE single points on r²SCAN's structures, in the DFT code, 4 runs (120 atoms): 680 to 828 s each on 16 vCPUs (AMD EPYC, Intel Xeon)."]}